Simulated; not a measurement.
{"series": "On bare bixbyite In₂O₃(111), a reagent hands one F to one In atom, while the rest of it bonds to an O atom", "what_changes": "the reagent", "about": "These values are gathered from the members' own records, and the series may have further members that aren't given here. A pair of members is compared in the methods that have both. The methods disagree on it if two put it in opposite orders, each by more than any stated margin, and it's otherwise too close to tell if one is within that margin. Signs are counted likewise. A percentage is null where the mean size is within the margin. Agreement between methods doesn't show that they're right.", "quantities": [{"quantity": "the barrier from the lowest earlier minimum on the surface to the saddle, in eV", "methods_and_checks": ["A model of a step in thermal atomic layer etching. Materials and reagents are varied systematically, so this pair needn't be a known or workable etch. A star marks what is bound to the surface. Each gas is the one written molecule, though some would condense or form dimers, as those of Al and Ga do strongly. Plane-wave PAW DFT on slabs in the DFT code, with no zero-point terms. A learned potential proposed the structures, r²SCAN+rVV10 converged them, and any other method is a single point on those. This sort of step hasn't been checked against measurements on surfaces. RPBE has no dispersion term, so can put a state that dispersion binds, as it does a large adsorbed molecule, far too high. The methods' agreement is therefore also counted without it. A search with twice the effort and another seed led DFT to a highest saddle or a product over 0.1 eV lower in 8 of 28 repeated cases (by up to 1.19 eV), and to another sort of outcome in 3. On bare oxides alone, it found a lower one in 4 of 7. Products in which the halogen has also taken the site of one of the surface's O weren't sought, so the series leave out the few that turned up. "], "members": [{"member": "BF₃", "note": "No reliable value was found."}, {"member": "CF₄", "note": "No reliable value was found."}, {"member": "COF₂", "note": "No reliable value was found."}, {"member": "MoF₆", "note": "No reliable value was found."}, {"member": "NbF₅", "note": "No reliable value was found."}, {"member": "SF₄", "note": "O* + SF₄ → O–SF₃* + F*. S goes to a bridging O of the same In atom. Another pose relaxed to a reacted state, so there may be an easier way. The S–O bond forms before the path's start. A rough scan in DFT found no higher saddle on the way into that adduct. The ligand lands beside the reacting atom. Its own record lists a doubt. ", "r²SCAN+rVV10": 0.1, "HSE06-D3(BJ)": 0.17, "rev-vdW-DF2": 0.16, "RPBE": 0.24, "ωB97M-V": 0.12}, {"member": "SOF₂", "note": "No reliable value was found."}, {"member": "SiF₄", "note": "No reliable value was found."}, {"member": "TaF₅", "note": "O* + TaF₅ → O–TaF₄* + F*. Ta goes to a bridging O of the same In atom. The Ta–O bond is already made at the path's start, and its forming may have a barrier. The ligand lands beside the reacting atom. Its own record lists a doubt. It counts from the gas bound at another site. ", "r²SCAN+rVV10": 1.15, "HSE06-D3(BJ)": 1.19, "rev-vdW-DF2": 0.93, "RPBE": 0.63, "ωB97M-V": 1.23}, {"member": "TiF₄", "note": "No reliable value was found."}], "agreement": {"margin": 0.03, "all methods but RPBE": {"on_each_member's_sign": {"agree": 2, "disagree": 0}, "on_each_pair's_order": {"agree": 1, "disagree": 0}}, "all methods": {"on_each_member's_sign": {"agree": 2, "disagree": 0}, "on_each_pair's_order": {"agree": 1, "disagree": 0}}, "HSE06-D3(BJ) against r²SCAN+rVV10": {"on_each_member's_sign": {"agree": 2, "disagree": 0}, "on_each_pair's_order": {"agree": 1, "disagree": 0}, "mean_difference": 0.055, "mean_absolute_difference_as_percent_of_the_mean_size": 8.8, "mean_absolute_difference_in_changes_between_members_as_percent_of_their_mean_size": 2.9}, "rev-vdW-DF2 against r²SCAN+rVV10": {"on_each_member's_sign": {"agree": 2, "disagree": 0}, "on_each_pair's_order": {"agree": 1, "disagree": 0}, "mean_difference": -0.08, "mean_absolute_difference_as_percent_of_the_mean_size": 22.4, "mean_absolute_difference_in_changes_between_members_as_percent_of_their_mean_size": 26.7}, "ωB97M-V against r²SCAN+rVV10": {"on_each_member's_sign": {"agree": 2, "disagree": 0}, "on_each_pair's_order": {"agree": 1, "disagree": 0}, "mean_difference": 0.05, "mean_absolute_difference_as_percent_of_the_mean_size": 8.0, "mean_absolute_difference_in_changes_between_members_as_percent_of_their_mean_size": 5.7}, "RPBE against r²SCAN+rVV10": {"on_each_member's_sign": {"agree": 2, "disagree": 0}, "on_each_pair's_order": {"agree": 1, "disagree": 0}, "mean_difference": -0.19, "mean_absolute_difference_as_percent_of_the_mean_size": 52.8, "mean_absolute_difference_in_changes_between_members_as_percent_of_their_mean_size": 62.9}}}, {"quantity": "the largest rise on the whole way from the reactants to the products, any desorption included, in eV", "methods_and_checks": ["A model of a step in thermal atomic layer etching. Materials and reagents are varied systematically, so this pair needn't be a known or workable etch. A star marks what is bound to the surface. Each gas is the one written molecule, though some would condense or form dimers, as those of Al and Ga do strongly. Plane-wave PAW DFT on slabs in the DFT code, with no zero-point terms. A learned potential proposed the structures, r²SCAN+rVV10 converged them, and any other method is a single point on those. This sort of step hasn't been checked against measurements on surfaces. RPBE has no dispersion term, so can put a state that dispersion binds, as it does a large adsorbed molecule, far too high. The methods' agreement is therefore also counted without it. A search with twice the effort and another seed led DFT to a highest saddle or a product over 0.1 eV lower in 8 of 28 repeated cases (by up to 1.19 eV), and to another sort of outcome in 3. On bare oxides alone, it found a lower one in 4 of 7. Products in which the halogen has also taken the site of one of the surface's O weren't sought, so the series leave out the few that turned up. "], "members": [{"member": "BF₃", "note": "No reliable value was found."}, {"member": "CF₄", "note": "No reliable value was found."}, {"member": "COF₂", "note": "No reliable value was found."}, {"member": "MoF₆", "note": "No reliable value was found."}, {"member": "NbF₅", "note": "No reliable value was found."}, {"member": "SF₄", "note": "O* + SF₄ → O–SF₃* + F*. S goes to a bridging O of the same In atom. Another pose relaxed to a reacted state, so there may be an easier way. The S–O bond forms before the path's start. A rough scan in DFT found no higher saddle on the way into that adduct. The ligand lands beside the reacting atom. Its own record lists a doubt. ", "r²SCAN+rVV10": 0.1, "HSE06-D3(BJ)": 0.17, "rev-vdW-DF2": 0.16, "ωB97M-V": 0.12}, {"member": "SOF₂", "note": "No reliable value was found."}, {"member": "SiF₄", "note": "No reliable value was found."}, {"member": "TaF₅", "note": "O* + TaF₅ → O–TaF₄* + F*. Ta goes to a bridging O of the same In atom. The Ta–O bond is already made at the path's start, and its forming may have a barrier. The ligand lands beside the reacting atom. Its own record lists a doubt. It counts from the gas bound at another site. ", "r²SCAN+rVV10": 1.15, "HSE06-D3(BJ)": 1.19, "rev-vdW-DF2": 0.93, "RPBE": 0.78, "ωB97M-V": 1.23}, {"member": "TiF₄", "note": "No reliable value was found."}]}, {"quantity": "the saddle's energy from the gas, in eV", "methods_and_checks": ["A model of a step in thermal atomic layer etching. Materials and reagents are varied systematically, so this pair needn't be a known or workable etch. A star marks what is bound to the surface. Each gas is the one written molecule, though some would condense or form dimers, as those of Al and Ga do strongly. Plane-wave PAW DFT on slabs in the DFT code, with no zero-point terms. A learned potential proposed the structures, r²SCAN+rVV10 converged them, and any other method is a single point on those. This sort of step hasn't been checked against measurements on surfaces. RPBE has no dispersion term, so can put a state that dispersion binds, as it does a large adsorbed molecule, far too high. The methods' agreement is therefore also counted without it. A search with twice the effort and another seed led DFT to a highest saddle or a product over 0.1 eV lower in 8 of 28 repeated cases (by up to 1.19 eV), and to another sort of outcome in 3. On bare oxides alone, it found a lower one in 4 of 7. Products in which the halogen has also taken the site of one of the surface's O weren't sought, so the series leave out the few that turned up. "], "members": [{"member": "BF₃", "note": "No reliable value was found."}, {"member": "CF₄", "note": "No reliable value was found."}, {"member": "COF₂", "note": "O* + COF₂ → O–COF* + F*. C goes to a bridging O of the same In atom. Another pose relaxed to a reacted state, so there may be an easier way. The C–O bond is already made at the path's start, so its saddle is only a later part's, and an earlier one may lie higher. Its own record lists a doubt. ", "r²SCAN+rVV10": -1.47, "HSE06-D3(BJ)": -1.32, "rev-vdW-DF2": -0.99, "RPBE": -0.2, "ωB97M-V": -1.4}, {"member": "MoF₆", "note": "No reliable value was found."}, {"member": "NbF₅", "note": "No reliable value was found."}, {"member": "SF₄", "note": "O* + SF₄ → O–SF₃* + F*. S goes to a bridging O of the same In atom. Another pose relaxed to a reacted state, so there may be an easier way. The S–O bond forms before the path's start. A rough scan in DFT found no higher saddle on the way into that adduct. The ligand lands beside the reacting atom. Its own record lists a doubt. ", "r²SCAN+rVV10": -0.95, "HSE06-D3(BJ)": -0.66, "rev-vdW-DF2": -0.62, "ωB97M-V": -0.74}, {"member": "SOF₂", "note": "No reliable value was found."}, {"member": "SiF₄", "note": "No reliable value was found."}, {"member": "TaF₅", "note": "O* + TaF₅ → O–TaF₄* + F*. Ta goes to a bridging O of the same In atom. The Ta–O bond is already made at the path's start, and its forming may have a barrier. The ligand lands beside the reacting atom. Its own record lists a doubt. ", "r²SCAN+rVV10": -1.73, "HSE06-D3(BJ)": -1.66, "rev-vdW-DF2": -1.29, "RPBE": -0.51, "ωB97M-V": -1.75}, {"member": "TiF₄", "note": "No reliable value was found."}]}, {"quantity": "the adsorption energy, in eV", "methods_and_checks": ["A model of a step in thermal atomic layer etching. Materials and reagents are varied systematically, so this pair needn't be a known or workable etch. A star marks what is bound to the surface. Each gas is the one written molecule, though some would condense or form dimers, as those of Al and Ga do strongly. Plane-wave PAW DFT on slabs in the DFT code, with no zero-point terms. A learned potential proposed the structures, r²SCAN+rVV10 converged them, and any other method is a single point on those. This sort of step hasn't been checked against measurements on surfaces. RPBE has no dispersion term, so can put a state that dispersion binds, as it does a large adsorbed molecule, far too high. The methods' agreement is therefore also counted without it. A search with twice the effort and another seed led DFT to a highest saddle or a product over 0.1 eV lower in 8 of 28 repeated cases (by up to 1.19 eV), and to another sort of outcome in 3. On bare oxides alone, it found a lower one in 4 of 7. Products in which the halogen has also taken the site of one of the surface's O weren't sought, so the series leave out the few that turned up. "], "members": [{"member": "BF₃", "note": "O* + BF₃ → O–BF₂* + F*. The gas is bound as an adduct, by its B to the surface's O. The ligand lands beside the reacting atom.", "r²SCAN+rVV10": -2.08, "HSE06-D3(BJ)": -2.03, "rev-vdW-DF2": -1.65, "RPBE": -0.97, "ωB97M-V": -2.14}, {"member": "CF₄", "note": "O* + CF₄ → O–CF₃* + F*. The ligand lands beside the reacting atom.", "r²SCAN+rVV10": -0.36, "HSE06-D3(BJ)": -0.24, "rev-vdW-DF2": -0.21, "RPBE": 0.2, "ωB97M-V": -0.34}, {"member": "COF₂", "note": "No reliable value was found."}, {"member": "MoF₆", "note": "O* + MoF₆ → O–MoF₅* + F*. The gas is bound as an adduct, by its Mo to the surface's O. The ligand lands beside the reacting atom.", "r²SCAN+rVV10": -2.13, "HSE06-D3(BJ)": -2.09, "rev-vdW-DF2": -1.43, "RPBE": -0.31}, {"member": "NbF₅", "note": "O* + NbF₅ → O–NbF₄* + F*. The gas is bound as an adduct, by its Nb to the surface's O. The ligand lands beside the reacting atom. Its own record lists a doubt.", "r²SCAN+rVV10": -2.75, "HSE06-D3(BJ)": -2.71, "rev-vdW-DF2": -2.1, "RPBE": -1.0, "ωB97M-V": -2.83}, {"member": "SF₄", "note": "O* + SF₄ → O–SF₃* + F*. The gas is bound as an adduct, by its S to the surface's O. A ligand has all but passed to the surface. The ligand lands beside the reacting atom. Its own record lists a doubt.", "r²SCAN+rVV10": -1.06, "HSE06-D3(BJ)": -0.83, "rev-vdW-DF2": -0.78, "RPBE": 0.05, "ωB97M-V": -0.86}, {"member": "SOF₂", "note": "O* + SOF₂ → O–SOF* + F*. The gas is bound as an adduct, by its S to the surface's O. A ligand has all but passed to the surface. Its own record lists a doubt.", "r²SCAN+rVV10": -1.24, "HSE06-D3(BJ)": -1.13, "rev-vdW-DF2": -0.74, "RPBE": 0.24, "ωB97M-V": -1.14}, {"member": "SiF₄", "note": "O* + SiF₄ → O–SiF₃* + F*. The gas is bound as an adduct, by its Si to the surface's O. The ligand lands beside the reacting atom. Its own record lists a doubt.", "r²SCAN+rVV10": -1.58, "HSE06-D3(BJ)": -1.54, "rev-vdW-DF2": -1.04, "RPBE": -0.09, "ωB97M-V": -1.66}, {"member": "TaF₅", "note": "O* + TaF₅ → O–TaF₄* + F*. The gas is bound as an adduct, by its Ta to the surface's O. The ligand lands beside the reacting atom. Its own record lists a doubt.", "r²SCAN+rVV10": -2.88, "HSE06-D3(BJ)": -2.85, "rev-vdW-DF2": -2.22, "RPBE": -1.14, "ωB97M-V": -2.98}, {"member": "TiF₄", "note": "O* + TiF₄ → O–TiF₃* + F*. The gas is bound as an adduct, by its Ti to the surface's O. The ligand lands beside the reacting atom. Its own record lists a doubt.", "r²SCAN+rVV10": -2.31, "HSE06-D3(BJ)": -2.26, "rev-vdW-DF2": -1.63, "RPBE": -0.59, "ωB97M-V": -2.34}], "agreement": {"margin": 0.03, "all methods but RPBE": {"on_each_member's_sign": {"agree": 9, "disagree": 0}, "on_each_pair's_order": {"agree": 33, "disagree": 2, "too_close_to_tell": 1}}, "all methods": {"on_each_member's_sign": {"agree": 6, "disagree": 3}, "on_each_pair's_order": {"agree": 31, "disagree": 4, "too_close_to_tell": 1}}, "HSE06-D3(BJ) against r²SCAN+rVV10": {"on_each_member's_sign": {"agree": 9, "disagree": 0}, "on_each_pair's_order": {"agree": 36, "disagree": 0}, "mean_difference": 0.0789, "mean_absolute_difference_as_percent_of_the_mean_size": 4.3, "mean_absolute_difference_in_changes_between_members_as_percent_of_their_mean_size": 6.7}, "rev-vdW-DF2 against r²SCAN+rVV10": {"on_each_member's_sign": {"agree": 9, "disagree": 0}, "on_each_pair's_order": {"agree": 33, "disagree": 2, "too_close_to_tell": 1}, "mean_difference": 0.51, "mean_absolute_difference_as_percent_of_the_mean_size": 28.0, "mean_absolute_difference_in_changes_between_members_as_percent_of_their_mean_size": 22.5}, "ωB97M-V against r²SCAN+rVV10": {"on_each_member's_sign": {"agree": 8, "disagree": 0}, "on_each_pair's_order": {"agree": 28, "disagree": 0}, "mean_difference": -0.00375, "mean_absolute_difference_as_percent_of_the_mean_size": 4.7, "mean_absolute_difference_in_changes_between_members_as_percent_of_their_mean_size": 11.2}, "RPBE against r²SCAN+rVV10": {"on_each_member's_sign": {"agree": 6, "disagree": 3}, "on_each_pair's_order": {"agree": 31, "disagree": 4, "too_close_to_tell": 1}, "mean_difference": 1.42, "mean_absolute_difference_as_percent_of_the_mean_size": 78.0, "mean_absolute_difference_in_changes_between_members_as_percent_of_their_mean_size": 47.4}}}, {"quantity": "the reaction energy, in eV", "methods_and_checks": ["A model of a step in thermal atomic layer etching. Materials and reagents are varied systematically, so this pair needn't be a known or workable etch. A star marks what is bound to the surface. Each gas is the one written molecule, though some would condense or form dimers, as those of Al and Ga do strongly. Plane-wave PAW DFT on slabs in the DFT code, with no zero-point terms. A learned potential proposed the structures, r²SCAN+rVV10 converged them, and any other method is a single point on those. This sort of step hasn't been checked against measurements on surfaces. RPBE has no dispersion term, so can put a state that dispersion binds, as it does a large adsorbed molecule, far too high. The methods' agreement is therefore also counted without it. A search with twice the effort and another seed led DFT to a highest saddle or a product over 0.1 eV lower in 8 of 28 repeated cases (by up to 1.19 eV), and to another sort of outcome in 3. On bare oxides alone, it found a lower one in 4 of 7. Products in which the halogen has also taken the site of one of the surface's O weren't sought, so the series leave out the few that turned up. "], "members": [{"member": "BF₃", "note": "O* + BF₃ → O–BF₂* + F*. It's to the lowest product that was found, and not the path's own. In that product the ligand is mainly on another metal atom than the reacting one.", "r²SCAN+rVV10": -1.99, "HSE06-D3(BJ)": -1.84, "rev-vdW-DF2": -1.64, "RPBE": -1.06, "ωB97M-V": -2.03}, {"member": "CF₄", "note": "O* + CF₄ → O–CF₃* + F*. It's to the lowest product that was found, and not the path's own. In that product the ligand is mainly on another metal atom than the reacting one.", "r²SCAN+rVV10": -2.32, "HSE06-D3(BJ)": -2.14, "rev-vdW-DF2": -1.96, "RPBE": -1.31, "ωB97M-V": -2.39}, {"member": "COF₂", "note": "O* + COF₂ → O–COF* + F*. In its lowest product the halogen has also taken the site of an O, so its value isn't this step's alone."}, {"member": "MoF₆", "note": "O* + MoF₆ → O–MoF₅* + F*. The ligand lands beside the reacting atom. In its lowest product the halogen has also taken the site of an O, so its value isn't this step's alone."}, {"member": "NbF₅", "note": "O* + NbF₅ → O–NbF₄* + F*. It's to the lowest product that was found, and not the path's own. In that product the ligand is mainly on another metal atom than the reacting one. Its own record lists a doubt. r²SCAN+rVV10 chose that product, and in RPBE the path's own is lower.", "r²SCAN+rVV10": -2.24, "HSE06-D3(BJ)": -2.07, "rev-vdW-DF2": -1.52, "ωB97M-V": -2.21}, {"member": "SF₄", "note": "O* + SF₄ → O–SF₃* + F*. The ligand lands beside the reacting atom. In its lowest product a second ligand has largely left too, so its value isn't this step's."}, {"member": "SOF₂", "note": "O* + SOF₂ → O–SOF* + F*. In its lowest product the halogen has also taken the site of an O, so its value isn't this step's alone."}, {"member": "SiF₄", "note": "O* + SiF₄ → O–SiF₃* + F*. It's to the lowest product that was found, and not the path's own. In that product the ligand is mainly on another metal atom than the reacting one. Its own record lists a doubt.", "r²SCAN+rVV10": -1.95, "HSE06-D3(BJ)": -1.87, "rev-vdW-DF2": -1.57, "RPBE": -0.9, "ωB97M-V": -2.0}, {"member": "TaF₅", "note": "O* + TaF₅ → O–TaF₄* + F*. The ligand lands beside the reacting atom. Its own record lists a doubt.", "r²SCAN+rVV10": -2.31, "HSE06-D3(BJ)": -2.17, "rev-vdW-DF2": -1.57, "RPBE": -0.35, "ωB97M-V": -2.34}, {"member": "TiF₄", "note": "O* + TiF₄ → O–TiF₃* + F*. It's to the lowest product that was found, and not the path's own. In that product the ligand is mainly on another metal atom than the reacting one. Its own record lists a doubt.", "r²SCAN+rVV10": -2.08, "HSE06-D3(BJ)": -1.99, "rev-vdW-DF2": -1.47, "RPBE": -0.53, "ωB97M-V": -2.08}]}]}